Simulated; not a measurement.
{"formula": "Sc4In3", "space_group": "R-3", "property": "orbital make-up of the electronic states", "method": {"name": "r²SCAN, with Löwdin's projections of the states", "program": "our DFT code", "known_error": "In our tests on 61 crystals, our DFT code and VASP agreed within 0.05 eV on a centre and 1 point on a share nine times in ten, but another choice of orbitals often changes a share by 10 to 60% of itself, and typically moves a centre by 0.1 eV, or by 0.3 for an early metal's d and 0.7 for a metal's p."}, "notes": ["Our DFT code projects the states on free atoms' orbitals, made orthogonal by Löwdin's method, and our own script averages over energy, so counts and shares are approximate.", "A shell's centre is the mean energy of the middle 80% of its filled states, over all its element's atoms, and its marks are the means around their 10% and 90% points. Its count includes its share of the bonds, so a formally empty shell has one too.", "Energies are from the Fermi level, and states are counted down to −17 eV. A shell may have gaps between its marks, so its centre is a mean and needn't be a level. Weight in a distant band can pull a mark far out, and the centre too.", "Densities of states are of both spins, and are converged to about 5%, except beside narrow peaks and in dips. Those at the Fermi level are averaged over about 0.1 eV, so beside a steep edge they take in its tail.", "The rest of the states lies in shells that aren't named, such as most elements' outer s, or in no orbital, as between the atoms. Most metals' empty p shells aren't projected on, so their neighbours' counts and shares take in part of that weight.", "The d shell of Sc is wide enough to take in part of the neighbours' states, so its weight in the filled states and at the Fermi level can be too high.", "These states are calculated without spin–orbit coupling, which would split In 5p.", "The remaining notes are on the crystal's structure and ground state.", "r²SCAN can give a metal moments that are too large, or that the real one lacks, and can choose the wrong order."], "values": {"filled_shells": {"Sc 3d": {"electrons_per_atom": 1.8, "centre_eV": -1.33, "lower_mark_eV": -4.5, "upper_mark_eV": -0.2}, "In 5s": {"electrons_per_atom": 1.2, "centre_eV": -5.89, "lower_mark_eV": -7.5, "upper_mark_eV": -3.2}, "In 5p": {"electrons_per_atom": 2.6, "centre_eV": -2.22, "lower_mark_eV": -5.3, "upper_mark_eV": -0.6}}, "states_at_the_fermi_level_per_eV_per_atom": 0.81, "mean_states_per_eV_per_atom_in_ranges_from_the_fermi_level": {"−1.5 to 0 eV": 0.7, "−0.3 to 0 eV": 0.89, "0 to 0.3 eV": 0.59, "0 to 1.5 eV": 1.04}, "shares_at_the_fermi_level_percent": {"Sc 3d": 81, "In 5p": 13, "In 5s": 1, "the rest": 5}, "states_at_the_fermi_level_per_eV_per_atom_of_its_element": {"Sc 3d": 1.16, "In 5s": 0.016, "In 5p": 0.24}}, "structure": {"cell": {"a": 13.334, "c": 6.195}, "sites": [["Sc", "3a", 0, 0, 0], ["Sc", "3b", 0, 0, 0.5], ["Sc", "18f", 0.0516, 0.2479, 0.1796], ["In", "18f", 0.0485, 0.2275, 0.6951]], "relaxed_in": "r²SCAN", "starting_structure": "a guess, made by putting other elements into a known structure and scaling its cell"}, "ground_state": {"method": "r²SCAN", "program": "our DFT code", "energy_above_hull_meV_per_atom": 34, "magnetic_order": "antiferromagnetic"}, "notes_on_the_results": {"notes": ["Within 1.5 eV of the Fermi level the density of states, per eV and atom and averaged over about 0.1 eV, is highest (1.40) at +0.85 eV. Within 1.5 eV of the Fermi level it is lowest (0.49) at +0.25 eV."]}, "run_times": {"this_property": ["Our DFT code, r²SCAN single point with density of states (28 atoms, 5×5×5 k-mesh, 8×8×8 k-mesh for the density of states, spin-polarised): 3.3 min on 16 vCPUs (AMD EPYC)."]}}